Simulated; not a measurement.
{"formula": "HfTa(AsO4)3", "space_group": "R3c", "property": "lattice thermal conductivity", "of": {"temperature_K": 300}, "method": {"name": "harmonic phonons by finite displacements in r²SCAN", "program": "Our DFT code for the forces and phonopy 4.13 for the interpolation, with our own scripts for the force constants and sums", "known_error": "In our tests of r²SCAN, 11 of 136 crystals with a measured structure had an imaginary mode, and in 7 crystals whose lowest mode was at 20i to 73i cm⁻¹, VASP's lay within 9 cm⁻¹ of it."}, "notes": ["Wavevectors q are in the reciprocal axes of the conventional cell.", "The values leave out spin–orbit coupling.", "The remaining notes are on the crystal's structure and ground state.", "In a wide-gap oxide of Ti, V, Nb, Ta, Mo or W, the gap in r²SCAN is typically 0 to 15% below the measured edge of absorption, by our tests."], "caution": "Some of these results are doubtful; see the notes after them.", "structure": {"cell": {"a": 9.027, "c": 23.809}, "sites": [["Hf", "6a", 0, 0, 0.0026], ["Ta", "6a", 0, 0, 0.2151], ["As", "18b", 0.0588, 0.3837, 0.2764], ["O", "18b", 0.0431, 0.2002, 0.5542], ["O", "18b", 0.0507, 0.196, 0.2624], ["O", "18b", 0.152, 0.469, 0.6232], ["O", "18b", 0.1899, 0.4666, 0.3326]], "relaxed_in": "r²SCAN", "starting_structure": "a guess, made by putting other elements into another crystal's structure, and relaxing or resizing it with learned potentials"}, "values": {"conductivity_W_per_m_K": null}, "ground_state": {"method": "r²SCAN", "program": "our DFT code", "energy_above_hull_meV_per_atom": 0, "magnetic_order": "none"}, "notes_on_the_results": {"notes": ["No conductivity was calculated, since the Boltzmann equation needs every phonon to be real.", "There are imaginary modes at 2 of the 4 wavevectors that were calculated. The lowest calculated mode is 22i cm⁻¹ at q = (1/2, 0, 1/2). It has 67% of its kinetic energy on O and 24% on As. O moves furthest. So the crystal would probably distort at 0 K, unless zero-point motion prevents it. Heat can make such a structure stable, which harmonic phonons can't show."]}, "run_times": {"this_property": ["Our DFT code, r²SCAN single point (34 atoms, 32 k-points): 37 s on 4 vCPUs (AMD EPYC).", "Our DFT code, r²SCAN single point, 153 runs: from 13 s (34 atoms, 32 k-points) to 80 s (68 atoms, 16 k-points) on 16 vCPUs, summing to 77 min.", "Our DFT code, r²SCAN DFPT permittivity and Born charges with their ground state (34 atoms, 16 k-points, further k-points of its own for the field's response): 29 s on 16 vCPUs (AMD EPYC).", "phonopy, phonon spectrum and thermal properties from given force constants (34 atoms): 9 s on 4 vCPUs (AMD EPYC).", "phonopy, phonon density of states from given force constants (34 atoms): 4 s on 4 vCPUs (AMD EPYC).", "Together these used 21 vCPU-hours."]}}